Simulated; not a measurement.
{"formula": "Ca5Pd6Si6", "space_group": "Im-3m", "property": "Bader charges", "method": {"name": "r²SCAN, with Bader's analysis of the density", "program": "our DFT code", "known_error": "In our tests on over 100 crystals, our DFT code's and VASP's mean charges of an element differed by 0.01 e in the median, and by about 0.3 e at most, in perchlorates, where our DFT code's match a calculation with all the electrons."}, "notes": ["Sites are numbered by element in the order of the structure's list, and are given only where an element's atoms differ by 0.05 e or more.", "A Bader charge is not an oxidation state: in a salt it's usually smaller, and in an alloy it also counts how the atoms share the space.", "Our own script averages the atoms' charges, and gives any maximum of the density on a bond between two like atoms of a non-metal or metalloid to those atoms.", "Electrons between the atoms, as in an electride, count as an atom's unless the density has a maximum there."], "structure": {"cell": {"a": 8.682}, "sites": [["Ca", "2a", 0, 0, 0], ["Ca", "8c", 0.25, 0.25, 0.25], ["Pd", "12d", 0.25, 0, 0.5], ["Si", "12e", 0.3573, 0, 0]], "relaxed_in": "r²SCAN", "starting_structure": "a guess, made by putting other elements into another crystal's structure, and relaxing or resizing it with learned potentials"}, "values": {"mean_charges_e": {"Ca": 1.41, "Pd": -0.86, "Si": -0.32}, "charges_of_unlike_sites_e": {"Ca1": 1.34, "Ca2": 1.42}, "mean_basin_volumes_Å3": {"Ca": 13.7, "Pd": 20.9, "Si": 22.1}}, "ground_state": {"method": "r²SCAN", "program": "our DFT code", "energy_above_hull_meV_per_atom": 0, "magnetic_order": "none"}, "run_times": {"this_property": ["Our DFT code, r²SCAN single point with Bader charges (17 atoms, 7×7×7 k-mesh): 31 s on 4 vCPUs (AMD EPYC)."]}}